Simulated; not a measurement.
{"material": "P4mm BaTiO₃(110) on P2₁/c La₂Si₂O₇(011)", "family": "junctions of semiconductors and insulators", "design": {"substrate": "La2Si2O7", "film": "BaTiO3", "fit": 1}, "method": "One abrupt interface between two stoichiometric slabs in vacuum, at 0 K, with the film strained to the substrate. Indices are on the axes of each space group's standard setting. Each crystal was relaxed beforehand in r²SCAN+rVV10 in VASP. The learned potential PET-MAD ranked its faces and endings, and with D3 chose the arrangement, and but for magnetic metals and some other magnets set the film's thinning and inner displacements and each slab's far face, which DFT holds as they are. r²SCAN+rVV10 in our DFT code (PAW, 480 eV, dipole correction) relaxed up to 6 Å on each side of the interface, and the same atoms of each slab alone, for up to three pairs of endings. The values are those of the pair with the highest work of separation less the cost of its two cuts, which is the potential's less what the bare slabs gain in DFT. Band edges are those of the unstrained bulk crystals in HSE06, plus any spin–orbit shift from r²SCAN in VASP, lined up by the atoms' potentials in each slab's middle, and followed to the interface along any field there.", "check_against_measurements": {"summary": "The valence offsets were compared with published measurements on 103 pairs, whatever face was measured, and the conduction offsets on 40, many of them derived from measured gaps. They were 0.91 and 0.93 eV off (root mean square). Half of the valence offsets were within 0.38 eV, but 19 missed by over 1 eV, and the worst by 3.9 eV. Sorted afterwards, those with a face that is said to be made neutral by a partly filled plane, or with a warning of a field, did no better than predicting no change, and those with a gap of over 6 eV were about 1.2 eV off. The work and the dipole are unchecked. About a fifth of the library was added after this comparison: most of its magnets, ordered alloys and semimetals, every crystal of over 24 atoms, and those with Pr, Nd or a noble gas.", "properties": {"valence offset": {"bar": "missed, with a mean error in a change of 0.92 eV, against a bar of 0.35 and 1.76 for predicting no change", "least_change_taken_as_resolved": "0.95 eV"}, "conduction offset": {"bar": "missed, with a mean error in a change of 0.70 eV, against a bar of 0.35 and 1.42 for predicting no change", "least_change_taken_as_resolved": "0.95 eV"}}}, "warnings": ["Only those faces of La₂Si₂O₇ that have small cells were tried, so it may have one of lower energy.", "Nothing tests how far the two crystals would react in time, or whether this interface could be grown. Other faces, endings or oxygen contents can give very different values."], "caution": "Some of these results are doubtful; see the notes after them.", "substrate": {"formula": "La2Si2O7", "space_group": "P2_1/c", "lattice_lengths_A": [5.424, 8.746, 14.177], "face": "(011)", "cells_in_the_ending": 1, "outer_planes_before_relaxing": "La, La at 0.4 Å, O₂ at 0.9 Å, O₃ at 1.4 Å (the cut goes through a plane of La₂O, and leaves it partly filled, with La)", "on_the_relaxed_bare_face": "each element's outermost atom lies at a depth of 0.0 Å for La, 0.2 Å for O and 1.2 Å for Si", "hse06_gap_eV": 6.95, "r2scan_rvv10_gap_without_spin_orbit_coupling_eV": 5.57, "spin_orbit_coupling_included": true, "bare_ionisation_energy_eV": 5.21, "bare_electron_affinity_eV": -1.74}, "film": {"formula": "BaTiO3", "space_group": "P4mm", "lattice_lengths_A": [3.976, 3.976, 4.038], "face": "(110)", "cells_in_the_ending": 1, "outer_planes_before_relaxing": "O, BaTiO at 1.4 Å, O₂ at 2.8 Å (the cut goes through a plane of O₂, and leaves it partly filled, with O)", "on_the_relaxed_bare_face": "each element's outermost atom lies at a depth of 0.0 Å for O, 1.0 Å for Ba and 1.3 Å for Ti", "note": "The lattice lengths are the unstrained crystal's, and the bare levels the strained film's.", "hse06_gap_eV": 3.28, "r2scan_rvv10_gap_without_spin_orbit_coupling_eV": 2.21, "spin_orbit_coupling_included": true, "bare_ionisation_energy_eV": 7.04, "bare_electron_affinity_eV": 3.76}, "fit": "4 cells of BaTiO₃(110) on 1 of La₂Si₂O₇(011), with [1-10] along [100], in 85.6 Å² and 272 atoms; the film is strained by −2.2% and −3.6% in the plane and +2.1% along its normal", "values": {"valence_offset_eV": -0.15, "conduction_offset_eV": -3.82, "work_of_separation_J_per_m2": 1.09, "shortest_distance_across_A": 2.31, "interface_dipole_eV": 1.68, "alignment": "staggered (type II), with the lower conduction edge in BaTiO₃ and the higher valence edge in La₂Si₂O₇"}, "standard_errors": {}, "definitions": {"valence_offset_eV": "The film's valence edge less the substrate's.", "conduction_offset_eV": "The film's conduction edge less the substrate's.", "work_of_separation_J_per_m2": "The energy to part the interface into two relaxed slabs, with the film still strained.", "shortest_distance_across_A": "The shortest distance between an atom of the substrate and one of the film.", "interface_dipole_eV": "How far joining raises the film's levels against the substrate's, from where a common vacuum level puts them."}, "search": ["the learned potential PET-MAD, with D3's dispersion, relaxed 32 placings, and has a work of separation of 1.18 J/m² for this one", "La₂Si₂O₇ ends, before relaxing and in one cell of its face, in La, La at 0.4 Å, O₂ at 0.9 Å, O₃ at 1.4 Å (the cut goes through a plane of La₂O, and leaves it partly filled, with La)", "BaTiO₃ ends, before relaxing and in one cell of its face, in O, BaTiO at 1.4 Å, O₂ at 2.8 Å (the cut goes through a plane of O₂, and leaves it partly filled, with O)"], "other_endings": [], "bonding": "shortest distance across 2.31 Å (O–La, the film's atom first); contacts within 1.17 times their covalent radii and 0.7 Å of both atoms' shortest: O–La 5.8 per nm² at 2.31–2.80 Å, Ba–O 7.0 per nm² at 2.58–3.13 Å, Ba–Si 1.2 per nm² at 3.26 Å", "structure": {"cell_A": [[5.424, 0.0, 0.0], [-0.094, 15.782, 0.0], [0.0, 0.0, 56.0]], "symbols": "La La O O O O O La O Si O O Si O Si Si O O O La O O O O La O O O Si Si O Si O O Si O La O O O O O La La La La O O O O O La O Si O O Si O Si Si O O O La O O O O La O O O Si Si O Si O O Si O La O O O O O La La La La O O O O O La O Si O O Si O Si Si O O O La O O O O La O O O Si Si O Si O O Si O La O O O O O La La O Ba Ti O O O Ba Ti O O O Ba Ti O O O Ba Ti O O O Ba Ti O O O Ba Ti O O O Ba Ti O O O Ba Ti O O O Ba Ti O O O Ba Ti O O O Ba Ti O O O Ba Ti O O O Ba Ti O O O Ba Ti O O O Ba Ti O O O Ba Ti O O O Ba Ti O O O Ba Ti O O O Ba Ti O O O Ba Ti O O O Ba Ti O O O Ba Ti O O O Ba Ti O O O Ba Ti O O O Ba Ti O O O Ba Ti O O O Ba Ti O O O Ba Ti O O", "substrate_atoms": 132, "positions_from_the_learned_potential_A": [[4.16, 8.81, 6.79], [4.36, 2.79, 6.99], [2.6, 10.46, 7.0], [-0.06, 10.71, 7.36], [1.25, 2.45, 7.22], [4.0, 0.8, 7.6], [0.51, 7.66, 7.44], [3.93, 12.67, 8.0], [2.92, 4.25, 8.19], [1.4, 10.67, 8.1], [3.04, 7.55, 8.31], [0.16, 4.46, 8.26], [1.49, 3.54, 8.39], [5.3, 14.54, 8.67], [1.48, 7.85, 8.74], [4.06, 15.57, 8.85], [1.75, 12.05, 8.83], [2.79, 14.56, 8.99], [1.4, 9.43, 9.17], [4.2, 5.78, 9.64], [1.45, 2.93, 9.94], [1.0, 6.94, 9.97], [4.53, 12.32, 10.08], [4.27, 0.71, 10.2], [1.28, 13.65, 10.58], [3.96, 10.02, 11.16], [2.75, 4.85, 11.32], [3.74, 7.36, 11.41], [1.52, 3.78, 11.32], [4.14, 11.61, 11.47], [0.16, 4.64, 11.6], [4.21, 0.27, 11.75], [-0.08, 15.01, 12.1], [2.79, 12.22, 12.14], [3.97, 8.76, 12.15], [2.75, 15.26, 12.18], [1.4, 6.82, 12.3], [-0.04, 11.92, 12.47], [1.87, 2.88, 12.62], [4.5, 1.54, 12.71], [5.34, 8.67, 13.04], [2.75, 8.84, 13.25], [4.08, 3.81, 13.44], [1.36, 0.88, 13.6], [4.07, 13.66, 13.87], [1.35, 10.73, 14.03], [2.68, 5.7, 14.22], [0.09, 5.87, 14.43], [0.93, 13.0, 14.77], [3.55, 11.66, 14.86], [0.04, 2.62, 15.01], [4.02, 7.72, 15.17], [2.58, 15.06, 15.3], [1.45, 5.78, 15.33], [2.63, 2.32, 15.34], [-0.01, 15.32, 15.37], [1.21, 14.27, 15.72], [5.3, 9.88, 15.83], [1.28, 2.92, 16.02], [3.94, 10.74, 16.12], [1.74, 7.15, 16.13], [2.71, 9.69, 16.23], [1.45, 4.51, 16.33], [4.11, 0.99, 16.81], [1.22, 13.83, 17.28], [0.89, 2.11, 17.36], [4.54, 7.59, 17.4], [4.11, 11.64, 17.47], [1.32, 8.71, 17.94], [3.98, 5.18, 18.42], [2.71, 0.0, 18.52], [3.69, 2.54, 18.63], [1.39, 14.73, 18.63], [4.15, 6.77, 18.73], [0.03, 15.59, 18.92], [4.12, 11.21, 19.03], [5.34, 10.16, 19.38], [2.79, 7.38, 19.42], [3.97, 3.91, 19.43], [2.75, 10.42, 19.46], [1.4, 1.97, 19.58], [5.38, 7.08, 19.75], [1.78, 13.81, 19.9], [4.4, 12.47, 19.99], [5.34, 3.82, 20.32], [2.75, 3.99, 20.53], [3.98, 14.75, 20.72], [1.26, 11.81, 20.88], [4.07, 8.82, 21.15], [1.35, 5.88, 21.31], [2.68, 0.85, 21.5], [0.09, 1.02, 21.71], [0.93, 8.15, 22.05], [3.55, 6.81, 22.14], [-0.05, 13.55, 22.29], [4.02, 2.88, 22.45], [2.58, 10.21, 22.58], [1.45, 0.93, 22.61], [2.52, 13.23, 22.66], [-0.02, 10.5, 22.45], [1.17, 9.47, 22.94], [5.29, 5.09, 23.15], [1.16, 13.83, 23.34], [3.92, 5.95, 23.47], [1.76, 2.32, 23.36], [2.72, 4.85, 23.48], [1.33, 15.45, 23.62], [4.05, 11.77, 24.18], [0.84, 9.11, 24.45], [0.73, 13.09, 24.69], [4.67, 2.49, 24.62], [4.06, 6.72, 24.91], [1.18, 4.02, 25.11], [3.72, 0.26, 25.79], [2.47, 10.8, 25.68], [3.46, 13.41, 25.74], [1.16, 9.85, 25.87], [4.06, 1.86, 25.94], [-0.03, 10.9, 26.27], [3.87, 6.1, 26.46], [5.04, 4.98, 26.66], [2.66, 2.53, 26.42], [3.96, 14.64, 26.62], [2.39, 5.47, 26.53], [1.47, 12.62, 26.9], [5.11, 2.01, 27.16], [1.37, 8.7, 26.93], [4.04, 7.03, 27.79], [0.04, 14.58, 27.15], [2.96, 14.7, 27.9], [1.11, 6.9, 28.05], [1.53, 0.63, 27.36], [2.14, 4.98, 49.21], [3.45, 6.95, 48.19], [0.95, 4.96, 47.92], [0.65, 3.01, 48.02], [4.72, 4.98, 46.64], [2.07, 4.98, 46.52], [0.77, 6.93, 45.11], [3.57, 4.93, 45.16], [3.47, 3.02, 45.16], [2.1, 4.98, 43.7], [4.81, 4.98, 43.74], [3.49, 6.93, 42.28], [0.85, 4.92, 42.28], [0.75, 3.03, 42.28], [4.81, 4.98, 40.83], [2.1, 4.98, 40.86], [0.78, 6.93, 39.41], [3.56, 4.92, 39.4], [3.46, 3.03, 39.41], [2.1, 4.98, 37.96], [4.81, 4.98, 37.99], [3.49, 6.93, 36.54], [0.85, 4.92, 36.53], [0.75, 3.03, 36.54], [4.81, 4.98, 35.09], [2.09, 4.98, 35.12], [0.75, 6.91, 33.73], [3.56, 4.86, 33.68], [3.49, 3.01, 33.75], [2.08, 4.96, 32.29], [4.76, 5.02, 32.27], [3.42, 6.89, 30.81], [0.86, 4.87, 31.0], [0.37, 3.02, 30.78], [1.78, 4.96, 29.46], [2.16, 1.03, 49.21], [3.48, 3.0, 48.19], [0.98, 1.02, 47.92], [0.58, 14.84, 48.02], [4.75, 1.04, 46.64], [2.1, 1.04, 46.52], [0.8, 2.99, 45.11], [3.6, 0.98, 45.16], [3.4, 14.86, 45.16], [2.12, 1.04, 43.7], [4.83, 1.04, 43.74], [3.52, 2.98, 42.28], [0.87, 0.98, 42.28], [0.68, 14.86, 42.28], [4.83, 1.04, 40.83], [2.12, 1.04, 40.86], [0.8, 2.98, 39.41], [3.58, 0.98, 39.4], [3.39, 14.86, 39.41], [2.12, 1.04, 37.96], [4.83, 1.04, 37.99], [3.52, 2.98, 36.54], [0.87, 0.98, 36.53], [0.68, 14.86, 36.54], [4.84, 1.02, 35.06], [2.12, 1.02, 35.12], [0.79, 2.98, 33.75], [3.61, 0.99, 33.64], [3.38, 14.86, 33.63], [2.11, 1.1, 32.26], [4.82, 0.97, 32.22], [3.76, 3.53, 28.76], [0.94, 1.23, 30.96], [0.63, 14.91, 30.68], [2.06, 1.3, 29.48], [2.09, 12.87, 49.21], [3.41, 14.84, 48.19], [0.91, 12.85, 47.92], [0.6, 10.9, 48.02], [4.68, 12.88, 46.64], [2.03, 12.87, 46.52], [0.73, 14.82, 45.11], [3.53, 12.82, 45.16], [3.43, 10.91, 45.16], [2.05, 12.88, 43.7], [4.76, 12.88, 43.74], [3.45, 14.82, 42.28], [0.8, 12.81, 42.28], [0.7, 10.92, 42.28], [4.76, 12.88, 40.83], [2.05, 12.88, 40.86], [0.73, 14.82, 39.41], [3.51, 12.81, 39.4], [3.41, 10.92, 39.41], [2.05, 12.88, 37.96], [4.76, 12.88, 37.99], [3.45, 14.82, 36.54], [0.8, 12.81, 36.53], [0.7, 10.92, 36.54], [4.78, 12.88, 35.0], [2.05, 12.87, 35.1], [0.72, 14.85, 33.69], [3.51, 12.82, 33.63], [3.42, 10.94, 33.6], [2.03, 12.91, 32.2], [4.66, 12.9, 32.05], [3.4, 14.97, 30.51], [0.82, 12.97, 30.9], [0.57, 10.81, 30.86], [1.78, 12.67, 29.41], [2.11, 8.93, 49.21], [3.43, 10.89, 48.19], [0.93, 8.91, 47.92], [0.62, 6.95, 48.02], [4.7, 8.93, 46.64], [2.05, 8.93, 46.52], [0.75, 10.88, 45.11], [3.55, 8.87, 45.16], [3.45, 6.97, 45.16], [2.07, 8.93, 43.7], [4.79, 8.93, 43.74], [3.47, 10.87, 42.28], [0.82, 8.87, 42.28], [0.73, 6.97, 42.28], [4.79, 8.93, 40.83], [2.07, 8.93, 40.86], [0.76, 10.87, 39.41], [3.54, 8.87, 39.4], [3.44, 6.97, 39.41], [2.07, 8.93, 37.96], [4.79, 8.93, 37.99], [3.47, 10.87, 36.54], [0.82, 8.87, 36.53], [0.73, 6.97, 36.54], [4.8, 8.94, 35.05], [2.08, 8.95, 35.13], [0.73, 10.89, 33.68], [3.51, 8.85, 33.68], [3.42, 6.98, 33.69], [1.99, 8.88, 32.35], [4.63, 8.87, 32.15], [3.38, 10.84, 30.4], [0.85, 8.95, 30.98], [0.53, 6.87, 30.7], [2.0, 8.77, 29.63]], "relaxed_positions_A": [[4.16, 8.81, 6.79], [4.36, 2.79, 6.99], [2.6, 10.46, 7.0], [-0.06, 10.71, 7.36], [1.25, 2.45, 7.22], [4.0, 0.8, 7.6], [0.51, 7.66, 7.44], [3.93, 12.67, 8.0], [2.92, 4.25, 8.19], [1.4, 10.67, 8.1], [3.04, 7.55, 8.31], [0.16, 4.46, 8.26], [1.49, 3.54, 8.39], [5.3, 14.54, 8.67], [1.48, 7.85, 8.74], [4.06, 15.57, 8.85], [1.75, 12.05, 8.83], [2.79, 14.56, 8.99], [1.4, 9.43, 9.17], [4.2, 5.78, 9.64], [1.45, 2.93, 9.94], [1.0, 6.94, 9.97], [4.53, 12.32, 10.08], [4.27, 0.71, 10.2], [1.28, 13.65, 10.58], [3.96, 10.02, 11.16], [2.75, 4.85, 11.32], [3.74, 7.36, 11.41], [1.52, 3.78, 11.32], [4.14, 11.61, 11.47], [0.16, 4.64, 11.6], [4.21, 0.27, 11.75], [-0.08, 15.01, 12.1], [2.79, 12.22, 12.14], [3.97, 8.76, 12.15], [2.75, 15.26, 12.18], [1.4, 6.82, 12.3], [-0.04, 11.92, 12.47], [1.87, 2.88, 12.62], [4.5, 1.54, 12.71], [5.34, 8.67, 13.04], [2.75, 8.84, 13.25], [4.08, 3.81, 13.44], [1.36, 0.88, 13.6], [4.07, 13.66, 13.87], [1.35, 10.73, 14.03], [2.68, 5.7, 14.22], [0.09, 5.87, 14.43], [0.93, 13.0, 14.77], [3.55, 11.66, 14.86], [0.04, 2.62, 15.01], [4.02, 7.72, 15.17], [2.58, 15.06, 15.3], [1.45, 5.78, 15.33], [2.63, 2.32, 15.34], [-0.01, 15.32, 15.37], [1.21, 14.27, 15.72], [5.3, 9.88, 15.83], [1.28, 2.92, 16.02], [3.94, 10.74, 16.12], [1.74, 7.15, 16.13], [2.71, 9.69, 16.23], [1.45, 4.51, 16.33], [4.11, 0.99, 16.81], [1.22, 13.83, 17.28], [0.89, 2.11, 17.36], [4.54, 7.59, 17.4], [4.11, 11.64, 17.47], [1.32, 8.71, 17.94], [3.98, 5.18, 18.42], [2.71, 0.0, 18.52], [3.69, 2.54, 18.63], [1.39, 14.73, 18.63], [4.15, 6.77, 18.73], [0.03, 15.59, 18.92], [4.12, 11.21, 19.03], [5.34, 10.16, 19.38], [2.79, 7.38, 19.42], [3.97, 3.91, 19.43], [2.75, 10.42, 19.46], [1.4, 1.97, 19.58], [5.38, 7.08, 19.75], [1.78, 13.81, 19.9], [4.4, 12.47, 19.99], [5.34, 3.82, 20.32], [2.75, 3.99, 20.53], [3.98, 14.75, 20.72], [1.26, 11.81, 20.88], [4.07, 8.82, 21.15], [1.35, 5.88, 21.31], [2.68, 0.85, 21.5], [0.09, 1.02, 21.71], [0.93, 8.15, 22.05], [3.55, 6.81, 22.14], [-0.05, 13.55, 22.29], [4.02, 2.88, 22.45], [2.58, 10.21, 22.58], [1.45, 0.94, 22.6], [2.52, 13.23, 22.68], [-0.02, 10.49, 22.53], [1.19, 9.45, 22.95], [5.28, 5.1, 23.2], [1.16, 13.84, 23.34], [3.9, 5.96, 23.48], [1.76, 2.33, 23.37], [2.71, 4.85, 23.49], [1.33, 15.46, 23.63], [4.03, 11.8, 24.14], [0.99, 9.0, 24.48], [0.72, 13.1, 24.7], [4.66, 2.47, 24.67], [3.98, 6.75, 24.92], [1.16, 4.03, 25.08], [3.66, 0.24, 25.82], [2.54, 10.8, 25.7], [3.45, 13.38, 25.83], [1.26, 9.8, 25.87], [4.02, 1.84, 25.98], [0.05, 10.83, 26.23], [3.83, 6.13, 26.46], [5.02, 5.03, 26.64], [2.61, 2.52, 26.44], [3.92, 14.63, 26.68], [2.37, 5.44, 26.61], [1.42, 12.6, 26.88], [5.01, 1.98, 27.25], [1.49, 8.67, 26.95], [4.01, 7.04, 27.81], [0.02, 14.59, 27.16], [2.94, 14.72, 27.98], [1.01, 6.92, 28.05], [1.49, 0.64, 27.41], [1.95, 5.03, 49.28], [3.26, 7.0, 48.26], [0.76, 5.01, 47.98], [0.46, 3.06, 48.09], [4.53, 5.04, 46.7], [1.88, 5.03, 46.58], [0.58, 6.98, 45.18], [3.38, 4.98, 45.23], [3.28, 3.07, 45.22], [1.91, 5.04, 43.76], [4.62, 5.04, 43.8], [3.3, 6.98, 42.34], [0.66, 4.97, 42.34], [0.56, 3.08, 42.34], [4.62, 5.04, 40.89], [1.91, 5.04, 40.93], [0.59, 6.98, 39.47], [3.37, 4.97, 39.47], [3.27, 3.08, 39.47], [1.91, 5.04, 38.02], [4.62, 5.04, 38.06], [3.3, 6.98, 36.6], [0.66, 4.97, 36.6], [0.56, 3.08, 36.6], [4.63, 5.04, 35.17], [1.91, 5.03, 35.2], [0.56, 6.96, 33.79], [3.38, 4.91, 33.74], [3.3, 3.06, 33.82], [1.91, 5.02, 32.36], [4.6, 5.07, 32.35], [3.26, 6.93, 30.85], [0.7, 4.9, 31.06], [0.22, 3.07, 30.85], [1.67, 5.01, 29.55], [1.97, 1.09, 49.28], [3.29, 3.05, 48.26], [0.79, 1.07, 47.98], [0.39, 14.89, 48.09], [4.56, 1.09, 46.7], [1.91, 1.09, 46.58], [0.61, 3.04, 45.18], [3.41, 1.03, 45.23], [3.21, 14.91, 45.22], [1.93, 1.09, 43.76], [4.64, 1.09, 43.8], [3.33, 3.03, 42.34], [0.68, 1.03, 42.34], [0.49, 14.91, 42.34], [4.64, 1.09, 40.89], [1.93, 1.09, 40.93], [0.62, 3.03, 39.47], [3.39, 1.03, 39.47], [3.2, 14.91, 39.47], [1.93, 1.09, 38.02], [4.64, 1.09, 38.06], [3.33, 3.03, 36.6], [0.68, 1.03, 36.6], [0.49, 14.91, 36.6], [4.65, 1.07, 35.14], [1.93, 1.08, 35.2], [0.61, 3.03, 33.8], [3.43, 1.05, 33.69], [3.2, 14.9, 33.72], [1.93, 1.13, 32.34], [4.64, 1.03, 32.31], [3.66, 3.68, 28.65], [0.78, 1.26, 31.0], [0.45, 14.97, 30.77], [1.93, 1.33, 29.57], [1.9, 12.92, 49.28], [3.22, 14.89, 48.26], [0.72, 12.9, 47.98], [0.41, 10.95, 48.09], [4.49, 12.93, 46.7], [1.84, 12.92, 46.58], [0.54, 14.87, 45.18], [3.34, 12.87, 45.23], [3.24, 10.96, 45.22], [1.86, 12.93, 43.76], [4.57, 12.93, 43.8], [3.26, 14.87, 42.34], [0.61, 12.86, 42.34], [0.51, 10.97, 42.34], [4.57, 12.93, 40.89], [1.86, 12.93, 40.93], [0.55, 14.87, 39.47], [3.32, 12.86, 39.47], [3.22, 10.97, 39.47], [1.86, 12.93, 38.02], [4.57, 12.93, 38.06], [3.26, 14.87, 36.6], [0.61, 12.86, 36.6], [0.51, 10.97, 36.6], [4.59, 12.92, 35.09], [1.86, 12.92, 35.17], [0.54, 14.9, 33.74], [3.32, 12.89, 33.7], [3.23, 10.99, 33.67], [1.85, 12.95, 32.26], [4.48, 12.96, 32.15], [3.22, 14.99, 30.59], [0.65, 13.01, 30.95], [0.38, 10.86, 30.93], [1.62, 12.73, 29.49], [1.93, 8.98, 49.28], [3.24, 10.94, 48.26], [0.74, 8.96, 47.98], [0.43, 7.0, 48.09], [4.51, 8.98, 46.7], [1.86, 8.98, 46.58], [0.56, 10.93, 45.18], [3.36, 8.92, 45.23], [3.26, 7.02, 45.22], [1.88, 8.98, 43.76], [4.6, 8.98, 43.8], [3.28, 10.92, 42.34], [0.64, 8.92, 42.34], [0.54, 7.02, 42.34], [4.6, 8.98, 40.89], [1.88, 8.98, 40.93], [0.57, 10.92, 39.47], [3.35, 8.92, 39.47], [3.25, 7.02, 39.47], [1.88, 8.98, 38.02], [4.6, 8.98, 38.06], [3.28, 10.92, 36.6], [0.64, 8.92, 36.6], [0.54, 7.02, 36.6], [4.61, 9.0, 35.13], [1.89, 9.0, 35.2], [0.54, 10.94, 33.73], [3.33, 8.9, 33.74], [3.24, 7.02, 33.77], [1.81, 8.94, 32.41], [4.46, 8.92, 32.23], [3.19, 10.92, 30.6], [0.67, 8.98, 31.02], [0.36, 6.93, 30.77], [1.86, 8.83, 29.71]], "largest_force_eV_per_A": 0.063}, "notes_on_the_results": {"warnings": ["Alone, the slab of La₂Si₂O₇ has states deep in its gap, as a face that isn't fully reconstructed does. Its bare levels, the dipole and the work may therefore be far from a real surface's, and so may the line-up where the crystals hardly bond.", "The slab of BaTiO₃ carries a field, by which its levels are put 0.16 eV lower at the interface than in its middle. The values are less sure for that.", "In the slab of BaTiO₃, the elements' potentials have shifted from the bulk's by amounts that differ by 0.27 eV, and their mean places its edges.", "BaTiO₃'s bare levels, and so the dipole, are those of its partly filled plane, and may be far from a real surface's. So may the line-up, where the crystals hardly bond.", "The joined cell has rearranged, moving an atom of La in La₂Si₂O₇ by 1.3 Å and an atom of Ba in BaTiO₃ by 2.3 Å, and another search could end elsewhere.", "The crystals have begun to react or mix, and the values include that. These atoms have lost at least half of their shortest bonds to their own crystal, and are bonded to the other: 1 Ba of BaTiO₃ (from O to O)."]}, "run_times": ["structure search with the learned potential PET-MAD and D3 (272 atoms): 842 s on 16 vCPUs (AMD EPYC).", "r²SCAN+rVV10 potentials and edges of a bulk crystal in our DFT code, 2 runs (5 to 44 atoms): 7 to 11 s each on 16 vCPUs (AMD EPYC, Intel Xeon).", "HSE06 band edges of a bulk crystal in our DFT code (44 atoms): 19 s on 60 vCPUs (AMD EPYC).", "HSE06 band edges of a bulk crystal in our DFT code (5 atoms): 14 s on 16 vCPUs (Intel Xeon).", "r²SCAN+rVV10 relaxation of a slab in our DFT code, 3 runs (132 to 272 atoms): 176 to 2,641 s each on 16 vCPUs (AMD EPYC, Intel Xeon).", "r²SCAN+rVV10 single point of a slab in our DFT code, 3 runs (132 to 272 atoms): 62 to 321 s each on 16 vCPUs (AMD EPYC)."]}